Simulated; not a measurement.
{"series": "Diffusion of As in place of Si, with one Si vacancy, along grain boundaries of WSi2 (C11b)", "what_changes": "the boundary", "about": "These values are gathered from the members' own records, and the series may have further members that aren't given here. A pair of members is compared in the methods that have both. The methods disagree on it if two put it in opposite orders, each by more than any stated margin, and it's otherwise too close to tell if one is within that margin. Signs are counted likewise. A percentage is null where the mean size is within the margin. Agreement between methods doesn't show that they're right.", "quantities": [{"quantity": "migration barrier in the easiest direction, in eV", "methods_and_checks": ["r²SCAN forms and saddles in the DFT code, from a learned potential's search, with the other methods as single points on those structures, scaled to their own lattices. They're at 0 K, with one defect in a small periodic cell. Each migration barrier counts from the lowest state in its own cell, so a boundary that binds the mover can have a higher one than the crystal and still carry more. A migration barrier leaves out the cost of forming the defect. Antisites weren't sought beside a guest, while one of the host's own defects stands for any small group that was found with that atom less or more. Too few measurements could be compared to pass or fail our migration barriers in conducting compounds. The mean error of r²SCAN was 1.56 eV for 3 loosely measured activation energies of guests in films of TiN (205% of their size, with all of ours too high). Such measurements disagree widely, and a film may have open gaps between its grains."], "members": [{"member": "(103)[010] symmetric tilt boundary", "r²SCAN": 1.76, "PBEsol": 1.63, "RPBE": 1.57}, {"member": "(211) twin boundary", "r²SCAN": 1.61, "PBEsol": 1.71, "RPBE": 1.61}, {"member": "(112)[1-10] symmetric tilt boundary", "r²SCAN": 1.86, "PBEsol": 1.91, "RPBE": 1.76}, {"member": "(114)[1-10] symmetric tilt boundary", "r²SCAN": 1.98, "PBEsol": 1.98, "RPBE": 1.86}], "agreement": {"margin": 0.05, "all methods": {"on_each_member's_sign": {"agree": 4, "disagree": 0}, "on_each_pair's_order": {"agree": 5, "disagree": 1}}, "PBEsol against r²SCAN": {"on_each_member's_sign": {"agree": 4, "disagree": 0}, "on_each_pair's_order": {"agree": 5, "disagree": 1}, "mean_difference": 0.005, "mean_absolute_difference_as_percent_of_the_mean_size": 3.9, "mean_absolute_difference_in_changes_between_members_as_percent_of_their_mean_size": 61.2}, "RPBE against r²SCAN": {"on_each_member's_sign": {"agree": 4, "disagree": 0}, "on_each_pair's_order": {"agree": 5, "disagree": 0, "too_close_to_tell": 1}, "mean_difference": -0.102, "mean_absolute_difference_as_percent_of_the_mean_size": 5.7, "mean_absolute_difference_in_changes_between_members_as_percent_of_their_mean_size": 48.8}}}, {"quantity": "segregation energy of the lowest state, in eV (negative where it's bound)", "methods_and_checks": [{"for": ["(103)[010] symmetric tilt boundary", "(211) twin boundary", "(114)[1-10] symmetric tilt boundary"], "about": "r²SCAN forms and saddles in the DFT code, from a learned potential's search, with the other methods as single points on those structures, scaled to their own lattices. They're at 0 K, with one defect in a small periodic cell. Each migration barrier counts from the lowest state in its own cell, so a boundary that binds the mover can have a higher one than the crystal and still carry more. A migration barrier leaves out the cost of forming the defect. Antisites weren't sought beside a guest, while one of the host's own defects stands for any small group that was found with that atom less or more. Too few measurements could be compared to pass or fail our migration barriers in conducting compounds. The mean error of r²SCAN was 1.56 eV for 3 loosely measured activation energies of guests in films of TiN (205% of their size, with all of ours too high). Such measurements disagree widely, and a film may have open gaps between its grains. The perfect crystal's energy, from which a segregation energy counts, is corrected to a cell of 432 sites, by a method's own change there, or else by that of r²SCAN (or RPBE, for RPBE+D4). In MoSi2 and WSi2 a defect's energy can converge slowly with the cell's size. So a weak binding's sign may differ at a lower coverage. "}, {"for": ["(112)[1-10] symmetric tilt boundary"], "about": "r²SCAN forms and saddles in the DFT code, from a learned potential's search, with the other methods as single points on those structures, scaled to their own lattices. They're at 0 K, with one defect in a small periodic cell. Each migration barrier counts from the lowest state in its own cell, so a boundary that binds the mover can have a higher one than the crystal and still carry more. A migration barrier leaves out the cost of forming the defect. Antisites weren't sought beside a guest, while one of the host's own defects stands for any small group that was found with that atom less or more. Too few measurements could be compared to pass or fail our migration barriers in conducting compounds. The mean error of r²SCAN was 1.56 eV for 3 loosely measured activation energies of guests in films of TiN (205% of their size, with all of ours too high). Such measurements disagree widely, and a film may have open gaps between its grains. In MoSi2 and WSi2 a defect's energy can converge slowly with the cell's size. So a weak binding's sign may differ at a lower coverage. For Si sites at this twin the two cells' errors mostly cancel, so the perfect crystal's usual cell is kept. "}], "members": [{"member": "(103)[010] symmetric tilt boundary", "r²SCAN": -1.23, "PBEsol": -1.11, "RPBE": -1.03}, {"member": "(211) twin boundary", "r²SCAN": -0.76, "PBEsol": -0.87, "RPBE": -0.76}, {"member": "(112)[1-10] symmetric tilt boundary", "r²SCAN": -1.83, "PBEsol": -1.89, "RPBE": -1.7}, {"member": "(114)[1-10] symmetric tilt boundary", "r²SCAN": -2.15, "PBEsol": -2.17, "RPBE": -2.0}], "agreement": {"margin": 0.05, "all methods": {"on_each_member's_sign": {"agree": 4, "disagree": 0}, "on_each_pair's_order": {"agree": 6, "disagree": 0}}, "PBEsol against r²SCAN": {"on_each_member's_sign": {"agree": 4, "disagree": 0}, "on_each_pair's_order": {"agree": 6, "disagree": 0}, "mean_difference": -0.0175, "mean_absolute_difference_as_percent_of_the_mean_size": 5.2, "mean_absolute_difference_in_changes_between_members_as_percent_of_their_mean_size": 15.3}, "RPBE against r²SCAN": {"on_each_member's_sign": {"agree": 4, "disagree": 0}, "on_each_pair's_order": {"agree": 6, "disagree": 0}, "mean_difference": 0.12, "mean_absolute_difference_as_percent_of_the_mean_size": 8.0, "mean_absolute_difference_in_changes_between_members_as_percent_of_their_mean_size": 13.0}}}, {"quantity": "migration barrier in the easiest direction less the perfect crystal's, in eV", "methods_and_checks": ["r²SCAN forms and saddles in the DFT code, from a learned potential's search, with the other methods as single points on those structures, scaled to their own lattices. They're at 0 K, with one defect in a small periodic cell. Each migration barrier counts from the lowest state in its own cell, so a boundary that binds the mover can have a higher one than the crystal and still carry more. A migration barrier leaves out the cost of forming the defect. Antisites weren't sought beside a guest, while one of the host's own defects stands for any small group that was found with that atom less or more. Too few measurements could be compared to pass or fail our migration barriers in conducting compounds. The mean error of r²SCAN was 1.56 eV for 3 loosely measured activation energies of guests in films of TiN (205% of their size, with all of ours too high). Such measurements disagree widely, and a film may have open gaps between its grains."], "members": [{"member": "(103)[010] symmetric tilt boundary", "r²SCAN": 0.76, "PBEsol": 0.64, "RPBE": 0.65}, {"member": "(211) twin boundary", "r²SCAN": 0.61, "PBEsol": 0.71, "RPBE": 0.7}, {"member": "(112)[1-10] symmetric tilt boundary", "r²SCAN": 0.86, "PBEsol": 0.92, "RPBE": 0.84}, {"member": "(114)[1-10] symmetric tilt boundary", "r²SCAN": 0.98, "PBEsol": 0.98, "RPBE": 0.94}], "agreement": {"margin": 0.05, "all methods": {"on_each_member's_sign": {"agree": 4, "disagree": 0}, "on_each_pair's_order": {"agree": 5, "disagree": 1}}, "PBEsol against r²SCAN": {"on_each_member's_sign": {"agree": 4, "disagree": 0}, "on_each_pair's_order": {"agree": 5, "disagree": 1}, "mean_difference": 0.01, "mean_absolute_difference_as_percent_of_the_mean_size": 8.7, "mean_absolute_difference_in_changes_between_members_as_percent_of_their_mean_size": 59.5}, "RPBE against r²SCAN": {"on_each_member's_sign": {"agree": 4, "disagree": 0}, "on_each_pair's_order": {"agree": 5, "disagree": 0, "too_close_to_tell": 1}, "mean_difference": -0.02, "mean_absolute_difference_as_percent_of_the_mean_size": 8.1, "mean_absolute_difference_in_changes_between_members_as_percent_of_their_mean_size": 51.2}}}, {"quantity": "activation energy of that mover's dilute flux in the easiest direction less the perfect crystal's, in eV (with the segregation energy counted)", "methods_and_checks": [{"for": ["(103)[010] symmetric tilt boundary", "(114)[1-10] symmetric tilt boundary"], "about": "r²SCAN forms and saddles in the DFT code, from a learned potential's search, with the other methods as single points on those structures, scaled to their own lattices. They're at 0 K, with one defect in a small periodic cell. Each migration barrier counts from the lowest state in its own cell, so a boundary that binds the mover can have a higher one than the crystal and still carry more. A migration barrier leaves out the cost of forming the defect. Antisites weren't sought beside a guest, while one of the host's own defects stands for any small group that was found with that atom less or more. Too few measurements could be compared to pass or fail our migration barriers in conducting compounds. The mean error of r²SCAN was 1.56 eV for 3 loosely measured activation energies of guests in films of TiN (205% of their size, with all of ours too high). Such measurements disagree widely, and a film may have open gaps between its grains. The perfect crystal's energy, from which a segregation energy counts, is corrected to a cell of 432 sites, by a method's own change there, or else by that of r²SCAN (or RPBE, for RPBE+D4). In MoSi2 and WSi2 a defect's energy can converge slowly with the cell's size. So a weak binding's sign may differ at a lower coverage. "}, {"for": ["(112)[1-10] symmetric tilt boundary"], "about": "r²SCAN forms and saddles in the DFT code, from a learned potential's search, with the other methods as single points on those structures, scaled to their own lattices. They're at 0 K, with one defect in a small periodic cell. Each migration barrier counts from the lowest state in its own cell, so a boundary that binds the mover can have a higher one than the crystal and still carry more. A migration barrier leaves out the cost of forming the defect. Antisites weren't sought beside a guest, while one of the host's own defects stands for any small group that was found with that atom less or more. Too few measurements could be compared to pass or fail our migration barriers in conducting compounds. The mean error of r²SCAN was 1.56 eV for 3 loosely measured activation energies of guests in films of TiN (205% of their size, with all of ours too high). Such measurements disagree widely, and a film may have open gaps between its grains. In MoSi2 and WSi2 a defect's energy can converge slowly with the cell's size. So a weak binding's sign may differ at a lower coverage. For Si sites at this twin the two cells' errors mostly cancel, so the perfect crystal's usual cell is kept. "}], "members": [{"member": "(103)[010] symmetric tilt boundary", "r²SCAN": -0.47, "PBEsol": -0.47, "RPBE": -0.38}, {"member": "(112)[1-10] symmetric tilt boundary", "r²SCAN": -0.97, "PBEsol": -0.97, "RPBE": -0.86}, {"member": "(114)[1-10] symmetric tilt boundary", "r²SCAN": -1.17, "PBEsol": -1.18, "RPBE": -1.06}], "agreement": {"margin": 0.05, "all methods": {"on_each_member's_sign": {"agree": 3, "disagree": 0}, "on_each_pair's_order": {"agree": 3, "disagree": 0}}, "PBEsol against r²SCAN": {"on_each_member's_sign": {"agree": 3, "disagree": 0}, "on_each_pair's_order": {"agree": 3, "disagree": 0}, "mean_difference": -0.00333, "mean_absolute_difference_as_percent_of_the_mean_size": 0.4, "mean_absolute_difference_in_changes_between_members_as_percent_of_their_mean_size": 1.4}, "RPBE against r²SCAN": {"on_each_member's_sign": {"agree": 3, "disagree": 0}, "on_each_pair's_order": {"agree": 3, "disagree": 0}, "mean_difference": 0.103, "mean_absolute_difference_as_percent_of_the_mean_size": 11.9, "mean_absolute_difference_in_changes_between_members_as_percent_of_their_mean_size": 2.9}}}]}